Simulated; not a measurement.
{"material": "P-3m1 Tm₂O₂S(01-11) on I4₁/a BaMoO₄(101)", "family": "junctions of semiconductors and insulators", "design": {"substrate": "BaMoO4", "film": "Tm2O2S", "fit": 1}, "method": "One abrupt interface between two stoichiometric slabs in vacuum, at 0 K, with the film strained to the substrate. Indices are on the axes of each space group's standard setting. Each crystal was relaxed beforehand in r²SCAN+rVV10 in VASP. The learned potential PET-MAD ranked its faces and endings, and with D3 chose the arrangement, and but for magnetic metals and some other magnets set the film's thinning and inner displacements and each slab's far face, which DFT holds as they are. r²SCAN+rVV10 in our DFT code (PAW, 480 eV, dipole correction) relaxed up to 6 Å on each side of the interface, and the same atoms of each slab alone, for up to three pairs of endings. The values are those of the pair with the highest work of separation less the cost of its two cuts, which is the potential's less what the bare slabs gain in DFT. Band edges are those of the unstrained bulk crystals in HSE06, plus any spin–orbit shift from r²SCAN in VASP, lined up by the atoms' potentials in each slab's middle, and followed to the interface along any field there.", "check_against_measurements": {"summary": "The valence offsets were compared with published measurements on 103 pairs, whatever face was measured, and the conduction offsets on 40, many of them derived from measured gaps. They were 0.91 and 0.93 eV off (root mean square). Half of the valence offsets were within 0.38 eV, but 19 missed by over 1 eV, and the worst by 3.9 eV. Sorted afterwards, those with a face that is said to be made neutral by a partly filled plane, or with a warning of a field, did no better than predicting no change, and those with a gap of over 6 eV were about 1.2 eV off. The work and the dipole are unchecked. About a fifth of the library was added after this comparison: most of its magnets, ordered alloys and semimetals, every crystal of over 24 atoms, and those with Pr, Nd or a noble gas.", "properties": {"valence offset": {"bar": "missed, with a mean error in a change of 0.92 eV, against a bar of 0.35 and 1.76 for predicting no change", "least_change_taken_as_resolved": "0.95 eV"}, "conduction offset": {"bar": "missed, with a mean error in a change of 0.70 eV, against a bar of 0.35 and 1.42 for predicting no change", "least_change_taken_as_resolved": "0.95 eV"}}}, "known_limit": "Where our DFT code holds a lanthanide's 4f shell in the core, it uses pslibrary's PAW files with an added f projector. That projector was set by agreement with VASP, so a repeat in VASP isn't wholly independent. Our DFT code often warns that a k-mesh, which is shifted off Γ, lacks the crystal's symmetry. For 107 bulk crystals with that warning, the HSE06 gaps were within 0.1 eV of VASP's. Its effect on the slabs is untested.", "warnings": ["The 4f electrons of Tm are held in the core, as for a trivalent atom, by pslibrary's PAW files with an added f projector that was set by agreement with VASP.", "Nothing tests how far the two crystals would react in time, or whether this interface could be grown. Other faces, endings or oxygen contents can give very different values."], "substrate": {"formula": "BaMoO4", "space_group": "I4_1/a", "lattice_lengths_A": [5.588, 5.588, 12.626], "face": "(101)", "cells_in_the_ending": 1, "outer_planes_before_relaxing": "BaO, O at 0.5 Å, O at 1.0 Å, MoO at 1.4 Å", "on_the_relaxed_bare_face": "each element's outermost atom lies at a depth of 0.0 Å for O, 0.1 Å for Ba and 1.1 Å for Mo", "hse06_gap_eV": 5.52, "r2scan_rvv10_gap_without_spin_orbit_coupling_eV": 4.45, "spin_orbit_coupling_included": true, "bare_ionisation_energy_eV": 6.6, "bare_electron_affinity_eV": 1.08}, "film": {"formula": "Tm2O2S", "space_group": "P-3m1", "lattice_lengths_A": [3.705, 3.705, 6.474], "face": "(01-11)", "cells_in_the_ending": 1, "outer_planes_before_relaxing": "O, Tm₂S at 0.9 Å, O at 1.7 Å, O at 2.9 Å", "on_the_relaxed_bare_face": "each element's outermost atom lies at a depth of 0.0 Å for O, 0.6 Å for S and 0.6 Å for Tm", "note": "The lattice lengths are the unstrained crystal's, and the bare levels the strained film's.", "hse06_gap_eV": 4.13, "r2scan_rvv10_gap_without_spin_orbit_coupling_eV": 3.45, "spin_orbit_coupling_included": true, "bare_ionisation_energy_eV": 6.2, "bare_electron_affinity_eV": 2.07}, "fit": "3 cells of Tm₂O₂S(01-11) on 2 of BaMoO₄(101), with [1-213] along [11-1], in 77.2 Å² and 201 atoms; the film is strained by +1.0% and −4.9% in the plane and +1.9% along its normal", "values": {"valence_offset_eV": 2.97, "conduction_offset_eV": 1.58, "work_of_separation_J_per_m2": 0.69, "shortest_distance_across_A": 2.38, "interface_dipole_eV": 2.57, "alignment": "staggered (type II), with the lower conduction edge in BaMoO₄ and the higher valence edge in Tm₂O₂S"}, "standard_errors": {}, "definitions": {"valence_offset_eV": "The film's valence edge less the substrate's.", "conduction_offset_eV": "The film's conduction edge less the substrate's.", "work_of_separation_J_per_m2": "The energy to part the interface into two relaxed slabs, with the film still strained.", "shortest_distance_across_A": "The shortest distance between an atom of the substrate and one of the film.", "interface_dipole_eV": "How far joining raises the film's levels against the substrate's, from where a common vacuum level puts them."}, "search": ["the learned potential PET-MAD, with D3's dispersion, relaxed 32 placings, and has a work of separation of 0.71 J/m² for this one", "BaMoO₄ ends, before relaxing and in one cell of its face, in BaO, O at 0.5 Å, O at 1.0 Å, MoO at 1.4 Å", "Tm₂O₂S ends, before relaxing and in one cell of its face, in O, Tm₂S at 0.9 Å, O at 1.7 Å, O at 2.9 Å", "the potential has no spin, and was given Y in place of Tm"], "other_endings": [], "bonding": "shortest distance across 2.38 Å (Tm–O, the film's atom first); contacts within 1.17 times their covalent radii and 0.7 Å of both atoms' shortest: Tm–O 5.2 per nm² at 2.38–2.54 Å, O–Ba 1.3 per nm² at 2.46 Å, S–Ba 2.6 per nm² at 3.13–3.56 Å, Tm–Ba 1.3 per nm² at 3.71 Å", "structure": {"cell_A": [[-2.794, 6.904, 0.0], [-8.382, -6.904, 0.0], [0.0, 0.0, 53.76]], "symbols": "Ba O O O Mo O O Mo O O O Ba Ba O O O Mo O O Mo O O O Ba Ba O O O Mo O O Mo O O O Ba Ba O O O Mo O O Mo O O O Ba Ba O O O Mo O O Mo O O O Ba Ba O O O Mo O O Mo O O O Ba Ba O O O Mo O O Mo O O O Ba Ba O O O Mo O O Mo O O O Ba O Tm S Tm O O Tm S Tm O O Tm S Tm O O Tm S Tm O O Tm S Tm O O Tm S Tm O O Tm S Tm O O Tm S Tm O O Tm S Tm O O Tm S Tm O O Tm S Tm O O Tm S Tm O O Tm S Tm O O Tm S Tm O O Tm S Tm O O Tm S Tm O O Tm S Tm O O Tm S Tm O O Tm S Tm O O Tm S Tm O O Tm S Tm O", "substrate_atoms": 96, "positions_from_the_learned_potential_A": [[-2.71, 1.94, 6.77], [-6.64, -0.13, 6.65], [-2.2, 4.45, 6.94], [-7.76, -3.67, 7.52], [-2.74, 5.93, 7.72], [-4.13, 0.1, 7.98], [-1.35, 1.82, 8.97], [-8.38, -3.92, 9.14], [-6.28, -1.33, 9.3], [-9.04, -2.47, 9.91], [-4.26, 2.36, 10.14], [-2.79, 0.08, 10.41], [-2.79, 4.14, 11.68], [-1.3, 1.88, 11.92], [-10.48, -0.18, 12.17], [-7.69, -1.26, 12.65], [-8.38, -5.65, 12.96], [-4.29, 2.44, 13.19], [-9.68, -2.82, 14.0], [-8.38, -1.64, 14.24], [-0.69, 0.87, 14.55], [-9.07, -0.2, 15.02], [-7.08, -2.26, 15.27], [-2.79, 2.38, 15.51], [-2.79, 6.4, 16.79], [-9.68, -2.77, 17.03], [-7.69, -4.83, 17.28], [-2.1, 1.01, 17.76], [-8.38, -3.39, 18.07], [-7.08, -2.2, 18.3], [-9.68, -0.56, 19.11], [-2.79, 0.62, 19.35], [-9.07, -3.77, 19.66], [-3.49, 2.06, 20.13], [-7.08, -0.0, 20.38], [-2.79, 4.64, 20.62], [-8.34, -5.07, 21.93], [-9.93, -0.61, 22.4], [-7.74, -2.51, 22.24], [-1.94, 3.16, 23.46], [-8.38, -1.12, 23.13], [-1.69, 0.27, 23.13], [-4.09, 1.47, 24.3], [-2.72, 2.43, 24.88], [-8.66, -1.53, 24.8], [-3.35, 3.78, 25.83], [-1.62, 1.47, 25.91], [-5.64, -0.53, 25.32], [-8.3, 1.94, 6.77], [-1.05, -0.13, 6.65], [-4.99, -2.45, 6.94], [-4.97, 3.23, 7.52], [-5.53, -0.97, 7.72], [-9.71, 0.1, 7.98], [-6.93, 1.82, 8.97], [-5.59, 2.98, 9.14], [-3.49, 5.57, 9.3], [-3.45, -2.47, 9.91], [-7.06, -4.54, 10.14], [-8.38, 0.08, 10.41], [-5.59, -2.77, 11.68], [-6.89, 1.88, 11.92], [-4.9, -0.18, 12.17], [-2.1, -1.26, 12.65], [-5.59, 1.25, 12.96], [-7.08, -4.47, 13.19], [-4.09, -2.82, 14.0], [-2.79, -1.64, 14.24], [-6.28, 0.87, 14.55], [-3.49, -0.2, 15.02], [-4.29, 4.64, 15.27], [-5.59, -4.52, 15.51], [-5.59, -0.51, 16.79], [-4.09, -2.77, 17.03], [-4.9, 2.08, 17.28], [-7.69, 1.01, 17.76], [-5.59, 3.51, 18.07], [-4.29, 4.7, 18.3], [-4.09, -0.56, 19.11], [-8.38, 0.62, 19.35], [-6.28, 3.13, 19.66], [-6.28, -4.85, 20.13], [-1.5, -0.0, 20.38], [-5.59, -2.26, 20.62], [-5.61, 1.86, 21.97], [-4.42, -0.58, 22.32], [-4.95, 4.45, 22.28], [-5.0, -3.6, 23.48], [-2.88, -1.04, 23.09], [-7.13, 0.12, 23.2], [-6.83, -5.46, 24.47], [-5.52, -4.37, 24.99], [-3.15, -1.42, 24.77], [-6.15, -3.06, 26.04], [-6.84, 1.78, 25.66], [-2.87, 6.26, 25.01], [-8.5, 1.08, 47.11], [-4.95, -3.86, 46.43], [-7.59, -3.21, 46.48], [-7.38, -0.42, 46.02], [-6.6, 1.49, 45.24], [-5.18, -3.37, 44.21], [-7.19, -3.74, 43.42], [-7.0, -0.92, 43.23], [-6.82, 1.93, 43.08], [-8.84, 1.58, 42.32], [-7.4, -3.35, 41.13], [-6.62, -1.44, 40.37], [-6.42, 1.42, 40.24], [-6.21, -4.92, 40.1], [-5.43, -3.01, 39.35], [-6.83, -1.06, 38.2], [-6.05, 0.85, 37.44], [-8.64, 1.41, 37.31], [-5.64, -2.64, 37.17], [-7.66, -3.03, 36.42], [-6.26, 1.22, 35.27], [-8.28, 0.83, 34.51], [-5.28, -3.21, 34.38], [-7.86, -2.65, 34.24], [-7.08, -0.74, 33.49], [-8.45, 1.24, 32.3], [-4.88, -3.75, 31.5], [-7.48, -3.16, 31.39], [-7.29, -0.35, 31.22], [-6.5, 1.58, 30.4], [-5.16, -3.36, 29.32], [-7.07, -3.68, 28.33], [-9.66, -3.13, 28.35], [-6.76, 2.06, 28.08], [-8.82, 1.56, 27.4], [-5.71, 3.38, 47.11], [-2.15, -1.56, 46.43], [-4.8, -0.91, 46.48], [-4.59, 1.88, 46.02], [-3.81, 3.79, 45.24], [-2.39, -1.07, 44.21], [-4.4, -1.44, 43.42], [-4.21, 1.38, 43.23], [-4.03, 4.23, 43.08], [-6.05, 3.88, 42.32], [-4.61, -1.05, 41.13], [-3.83, 0.87, 40.37], [-3.62, 3.72, 40.24], [-3.42, -2.62, 40.1], [-2.64, -0.71, 39.35], [-4.04, 1.24, 38.2], [-3.26, 3.15, 37.44], [-5.85, 3.71, 37.31], [-2.85, -0.34, 37.17], [-4.86, -0.73, 36.42], [-3.47, 3.52, 35.27], [-5.48, 3.14, 34.51], [-2.48, -0.91, 34.38], [-5.07, -0.35, 34.24], [-4.29, 1.56, 33.49], [-5.65, 3.54, 32.29], [-2.04, -1.42, 31.51], [-4.67, -0.9, 31.41], [-4.51, 1.95, 31.2], [-3.73, 3.86, 30.39], [-2.22, -0.94, 29.33], [-4.27, -1.41, 28.73], [-6.86, -0.85, 28.27], [-3.94, 4.29, 28.13], [-5.99, 4.04, 27.59], [-2.92, 5.68, 47.11], [-7.74, -6.16, 46.43], [-2.0, 1.39, 46.48], [-1.8, 4.18, 46.02], [-9.4, -0.81, 45.24], [-7.97, -5.67, 44.21], [-1.6, 0.86, 43.42], [-9.79, -3.22, 43.23], [-9.61, -0.37, 43.08], [-3.25, 6.18, 42.32], [-1.81, 1.26, 41.13], [-9.42, -3.74, 40.37], [-9.21, -0.88, 40.24], [-0.62, -0.32, 40.1], [-8.23, -5.31, 39.35], [-9.63, -3.36, 38.2], [-8.85, -1.45, 37.44], [-3.05, 6.01, 37.31], [-8.43, -4.94, 37.17], [-2.07, 1.58, 36.42], [-9.06, -1.08, 35.27], [-2.69, 5.44, 34.51], [-8.07, -5.51, 34.38], [-2.28, 1.95, 34.24], [-9.88, -3.04, 33.49], [-2.85, 5.85, 32.29], [-7.68, -5.99, 31.5], [-1.91, 1.42, 31.38], [-10.08, -2.67, 31.2], [-9.3, -0.69, 30.47], [-7.89, -5.58, 29.31], [-1.5, 0.96, 28.4], [-4.15, 1.33, 28.1], [-9.5, -0.29, 28.31], [-3.1, 6.27, 27.48]], "relaxed_positions_A": [[-2.71, 1.94, 6.77], [-6.64, -0.13, 6.65], [-2.2, 4.45, 6.94], [-7.76, -3.67, 7.52], [-2.74, 5.93, 7.72], [-4.13, 0.1, 7.98], [-1.35, 1.82, 8.97], [-8.38, -3.92, 9.14], [-6.28, -1.33, 9.3], [-9.04, -2.47, 9.91], [-4.26, 2.36, 10.14], [-2.79, 0.08, 10.41], [-2.79, 4.14, 11.68], [-1.3, 1.88, 11.92], [-10.48, -0.18, 12.17], [-7.69, -1.26, 12.65], [-8.38, -5.65, 12.96], [-4.29, 2.44, 13.19], [-9.68, -2.82, 14.0], [-8.38, -1.64, 14.24], [-0.69, 0.87, 14.55], [-9.07, -0.2, 15.02], [-7.08, -2.26, 15.27], [-2.79, 2.38, 15.51], [-2.79, 6.4, 16.79], [-9.68, -2.77, 17.03], [-7.69, -4.83, 17.28], [-2.1, 1.01, 17.76], [-8.38, -3.39, 18.07], [-7.08, -2.2, 18.3], [-9.68, -0.56, 19.11], [-2.79, 0.62, 19.35], [-9.07, -3.77, 19.66], [-3.49, 2.06, 20.13], [-7.08, -0.0, 20.38], [-2.79, 4.64, 20.62], [-8.32, -5.05, 21.99], [-9.93, -0.59, 22.36], [-7.75, -2.49, 22.19], [-1.97, 3.16, 23.47], [-8.38, -1.11, 23.1], [-1.67, 0.26, 23.12], [-4.09, 1.44, 24.28], [-2.74, 2.42, 24.89], [-8.66, -1.54, 24.76], [-3.4, 3.76, 25.83], [-1.62, 1.45, 25.9], [-5.65, -0.53, 25.35], [-8.3, 1.94, 6.77], [-1.05, -0.13, 6.65], [-4.99, -2.45, 6.94], [-4.97, 3.23, 7.52], [-5.53, -0.97, 7.72], [-9.71, 0.1, 7.98], [-6.93, 1.82, 8.97], [-5.59, 2.98, 9.14], [-3.49, 5.57, 9.3], [-3.45, -2.47, 9.91], [-7.06, -4.54, 10.14], [-8.38, 0.08, 10.41], [-5.59, -2.77, 11.68], [-6.89, 1.88, 11.92], [-4.9, -0.18, 12.17], [-2.1, -1.26, 12.65], [-5.59, 1.25, 12.96], [-7.08, -4.47, 13.19], [-4.09, -2.82, 14.0], [-2.79, -1.64, 14.24], [-6.28, 0.87, 14.55], [-3.49, -0.2, 15.02], [-4.29, 4.64, 15.27], [-5.59, -4.52, 15.51], [-5.59, -0.51, 16.79], [-4.09, -2.77, 17.03], [-4.9, 2.08, 17.28], [-7.69, 1.01, 17.76], [-5.59, 3.51, 18.07], [-4.29, 4.7, 18.3], [-4.09, -0.56, 19.11], [-8.38, 0.62, 19.35], [-6.28, 3.13, 19.66], [-6.28, -4.85, 20.13], [-1.5, -0.0, 20.38], [-5.59, -2.26, 20.62], [-5.61, 1.88, 22.02], [-4.4, -0.55, 22.24], [-4.96, 4.47, 22.24], [-5.04, -3.63, 23.47], [-2.89, -1.02, 23.05], [-7.13, 0.13, 23.2], [-6.84, -5.49, 24.48], [-5.54, -4.39, 25.0], [-3.17, -1.43, 24.71], [-6.16, -3.07, 26.03], [-6.84, 1.79, 25.65], [-2.87, 6.23, 25.02], [-8.5, 1.09, 46.85], [-4.94, -3.85, 46.16], [-7.59, -3.2, 46.21], [-7.38, -0.41, 45.76], [-6.6, 1.51, 44.98], [-5.18, -3.36, 43.95], [-7.19, -3.73, 43.15], [-7.0, -0.9, 42.96], [-6.82, 1.94, 42.81], [-8.84, 1.59, 42.06], [-7.4, -3.33, 40.86], [-6.62, -1.42, 40.11], [-6.41, 1.44, 39.97], [-6.21, -4.91, 39.84], [-5.43, -3.0, 39.08], [-6.83, -1.05, 37.93], [-6.05, 0.86, 37.18], [-8.64, 1.42, 37.04], [-5.64, -2.62, 36.91], [-7.65, -3.01, 36.15], [-6.26, 1.24, 35.0], [-8.27, 0.85, 34.25], [-5.27, -3.2, 34.11], [-7.86, -2.64, 33.98], [-7.08, -0.73, 33.23], [-8.45, 1.25, 32.09], [-4.87, -3.76, 31.35], [-7.48, -3.17, 31.2], [-7.28, -0.33, 31.05], [-6.49, 1.59, 30.28], [-5.15, -3.36, 29.22], [-7.06, -3.71, 28.33], [-9.65, -3.14, 28.23], [-6.76, 2.07, 28.05], [-8.8, 1.56, 27.4], [-5.71, 3.39, 46.85], [-2.15, -1.55, 46.16], [-4.79, -0.9, 46.21], [-4.59, 1.9, 45.76], [-3.8, 3.81, 44.98], [-2.38, -1.06, 43.95], [-4.39, -1.42, 43.15], [-4.2, 1.4, 42.96], [-4.02, 4.25, 42.81], [-6.04, 3.89, 42.06], [-4.61, -1.03, 40.86], [-3.83, 0.88, 40.11], [-3.62, 3.74, 39.97], [-3.41, -2.61, 39.84], [-2.63, -0.7, 39.08], [-4.03, 1.25, 37.93], [-3.26, 3.16, 37.18], [-5.84, 3.72, 37.04], [-2.84, -0.32, 36.91], [-4.86, -0.71, 36.15], [-3.46, 3.54, 35.0], [-5.48, 3.15, 34.25], [-2.48, -0.9, 34.11], [-5.07, -0.34, 33.98], [-4.29, 1.57, 33.23], [-5.65, 3.54, 32.08], [-2.04, -1.43, 31.35], [-4.67, -0.9, 31.24], [-4.51, 1.97, 31.03], [-3.71, 3.86, 30.27], [-2.23, -0.96, 29.22], [-4.25, -1.44, 28.65], [-6.86, -0.86, 28.21], [-3.93, 4.31, 28.09], [-5.96, 4.01, 27.57], [-2.91, 5.69, 46.85], [-7.74, -6.15, 46.16], [-2.0, 1.4, 46.21], [-1.79, 4.2, 45.76], [-9.39, -0.79, 44.98], [-7.97, -5.66, 43.95], [-1.6, 0.88, 43.15], [-9.79, -3.2, 42.96], [-9.61, -0.36, 42.81], [-3.25, 6.19, 42.06], [-1.81, 1.27, 40.86], [-9.41, -3.72, 40.11], [-9.21, -0.86, 39.97], [-0.62, -0.31, 39.84], [-8.22, -5.3, 39.08], [-9.62, -3.35, 37.93], [-8.84, -1.44, 37.18], [-3.05, 6.02, 37.04], [-8.43, -4.92, 36.91], [-2.06, 1.59, 36.15], [-9.05, -1.06, 35.0], [-2.69, 5.45, 34.25], [-8.07, -5.5, 34.11], [-2.27, 1.96, 33.98], [-9.88, -3.03, 33.23], [-2.86, 5.85, 32.08], [-7.67, -6.0, 31.35], [-1.9, 1.43, 31.18], [-10.08, -2.65, 31.03], [-9.29, -0.69, 30.35], [-7.89, -5.59, 29.21], [-1.49, 0.94, 28.36], [-4.14, 1.29, 28.0], [-9.5, -0.28, 28.25], [-3.09, 6.26, 27.46]], "largest_force_eV_per_A": 0.071}, "run_times": ["structure search with the learned potential PET-MAD and D3 (201 atoms): 595 s on 16 vCPUs (AMD EPYC).", "r²SCAN+rVV10 potentials and edges of a bulk crystal in our DFT code, 2 runs (5 to 12 atoms): 6 to 8 s each on 16 vCPUs (AMD EPYC, Intel Xeon).", "HSE06 band edges of a bulk crystal in our DFT code (12 atoms): 9 s on 16 vCPUs (AMD EPYC).", "HSE06 band edges of a bulk crystal in our DFT code (5 atoms): 21 s on 16 vCPUs (AMD EPYC).", "r²SCAN+rVV10 relaxation of a slab in our DFT code, 3 runs (96 to 201 atoms): 136 to 614 s each on 16 vCPUs (AMD EPYC, Intel Xeon).", "r²SCAN+rVV10 single point of a slab in our DFT code, 3 runs (96 to 201 atoms): 60 to 315 s each on 16 vCPUs (AMD EPYC)."]}